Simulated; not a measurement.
{"subject": "Diffusion of the Si vacancy along the coincidence interface of B20 CoSi(001) with bcc Ta(110)", "series": ["Vacancies, alone or with a guest, diffusing along the coincidence interface of B20 CoSi(001) with bcc Ta(110), in which the moving element changes", "Diffusion of the Si vacancy along interfaces of CoSi (B20), in which the liner or cap changes"], "method": "Plane-wave PAW r²SCAN, at a cutoff of 510 eV, with no spin–orbit coupling, zero-point energy, tunnelling or entropy. The periodic cell has 204 sites and one defect, 8.8 Å from its images. Its size is fixed, as are the atoms at its second interface, 13.6 Å away through the CoSi and 9.3 Å on the other side. The perfect crystal's cell has 128 sites, and meshes that are about as dense. A learned potential proposed the defect's forms and the hops between them, some of several atoms at once, from 4.5 Å into the CoSi, where heights are negative, to 1.0 Å beyond the interface. An optimiser of ours then relaxed on r²SCAN's forces the forms that might be lowest, and the forms and saddles of the lowest routes, aiming at 0.03 eV/Å, on 3 k-points and with a Gaussian smearing of 0.25 eV. Those runs had no spin. Hops in which atoms pass from site to site in a ring round the cell, or that take an antisite about half its width from the rest of the defect, were left out. Each relaxed hop was traced from end to end, in steps that move no atom by more than about 1 Å, so a short one may have no points but its ends and its top. No frequencies were calculated. Each energy is a single point on 22 k-points, with a search for lower electronic states, extrapolated from a smearing of 0.15 eV. There the program solves a few k-points and interpolates to the rest, and the search's trials take a coarser mesh. The other methods are such single points on r²SCAN's deciding structures, on 22 k-points, scaled to their own volume of CoSi: PBEsol (390 eV, lengths × 1.0007) and RPBE (390 eV, lengths × 1.0174). Lengths, charges and moments are r²SCAN's. A route is a chain of hops that carries the defect on without end, at least partly along the named direction, and its migration barrier is its highest point over that defect's lowest form. Either element could hop into the vacancy, making antisites near it (up to three in the search's starts), so the defect is any such group that lacks one Si atom, and it travels whole. Routes that need a second vacancy are left out. The clean interface has the crystal's composition, and a strongly bound defect may mean that a real one doesn't. Each migration barrier counts from the lowest state in its own cell, so where the interface binds the mover it can have a higher one than the crystal and still carry more.", "known_errors": "In random cases without a gap, a second search, twice as hard and on another potential, changed the easiest direction's value by 0.03 eV on average (2% of the mean value), and by over 0.1 eV in 4 of 32, and the other direction's by 0.02 eV on average (1% of the mean value), and by over 0.1 eV in 3 of 32. In tests, mostly of metals' grain boundaries, a new search in a cell of about twice the area changed the easiest direction's value by 0.15 eV on average (8% of the mean value), and by over 0.1 eV in 7 of 12, and the other direction's by 0.13 eV on average (6% of the mean value), and by over 0.1 eV in 3 of 11. One ordered boundary or interface at 0 K isn't a real one, which is more disordered and has many routes. ", "lab_check": "This sort missed its lab check, of activation energies along wires' interfaces. Differences between liners or caps were off by 0.39 eV, or 128% of their measured size. Real liners and caps are often amorphous, and ours are crystals.", "clean_interface": {"method": "r²SCAN", "surface_cells_of_wire_and_partner": [6, 15], "angle_between_their_shortest_lattice_vectors_deg": 1.0, "wire_strain_percent": 0, "partner_principal_strains_percent": [2.7, -3.2], "wire_thickness_A": 13.6, "partner_thickness_A": 9.3, "wire_atoms_in_a_full_layer": 24, "wire_atoms_added_at_the_interface": 0, "wires_outer_layers": [{"atoms": 24, "spacing_from_the_partners_first_layer_A": 2.4}], "pairs_across_the_interface": {"Co-Ta": {"shortest_A": 2.35, "within_3.55_A": {"pairs_per_nm2": 30.4, "mean_A": 2.98}}, "Si-Ta": {"shortest_A": 2.47, "within_3.37_A": {"pairs_per_nm2": 27.8, "mean_A": 2.87}}}, "work_of_separation_J_m2": 3.81, "work_of_parting_one_layer_within_the_wire_J_m2": 3.12, "doubts": ["Some of these results are doubtful; see the notes after them."], "found_by": "learned potentials' searches over translations and the number of the wire's formula units, with the lowest forms relaxed in r²SCAN. The orientation and termination were chosen, and the interface was kept sharp.", "notes_on_the_results": {"doubts": ["It has an electronic state 0.09 eV a cell below the one in which it was relaxed."]}}, "doubts": ["Some of these results are doubtful; see the notes after them."], "in_the_perfect_crystal": [{"defect": "the Si vacancy", "searched": {"PET-MAD": {"starts": 277, "forms": 213, "paths": 27}, "r²SCAN": {"forms": 8, "paths": 1}}, "forms": [{"form": "A", "emptiest_Si_site_before_it_was_emptied": {"neighbours_A": {"Co": [2.29, 2.31, 2.31, 2.31, 2.4, 2.4, 2.4], "Si": [2.71, 2.71, 2.71, 2.71, 2.71, 2.71]}, "next_atom_beyond_those_A": 3.59, "Voronoi_volume_A3": 10.6}, "nearest_atom_to_that_site_now_A": 2.31, "over_the_lowest_form_eV": {"r²SCAN": 0.0}}, {"form": "B", "antisites": ["Co on Si, 2.3 Å from the empty site"], "element_of_the_empty_site": "Co", "emptiest_Co_site_before_it_was_emptied": {"neighbours_A": {"Si": [2.29, 2.31, 2.31, 2.31, 2.4, 2.4, 2.4], "Co": [2.7, 2.7, 2.7, 2.7, 2.7, 2.7]}, "next_atom_beyond_those_A": 3.59, "Voronoi_volume_A3": 10.5}, "nearest_atom_to_that_site_now_A": 2.1, "over_the_lowest_form_eV": {"r²SCAN": 0.57}}, {"form": "C", "antisites": ["Co on Si, 2.4 Å from the empty site"], "element_of_the_empty_site": "Co", "emptiest_Co_site_before_it_was_emptied": {"neighbours_A": {"Si": [2.29, 2.31, 2.31, 2.31, 2.4, 2.4, 2.4], "Co": [2.7, 2.7, 2.7, 2.7, 2.7, 2.7]}, "next_atom_beyond_those_A": 3.59, "Voronoi_volume_A3": 10.5}, "nearest_atom_to_that_site_now_A": 2.12, "over_the_lowest_form_eV": {"r²SCAN": 0.61}}, {"form": "D", "antisites": ["Co on Si, 3.6 Å from the empty site"], "element_of_the_empty_site": "Co", "emptiest_Co_site_before_it_was_emptied": {"neighbours_A": {"Si": [2.29, 2.31, 2.31, 2.31, 2.4, 2.4, 2.4], "Co": [2.7, 2.7, 2.7, 2.7, 2.7, 2.7]}, "next_atom_beyond_those_A": 3.59, "Voronoi_volume_A3": 10.5}, "nearest_atom_to_that_site_now_A": 2.19, "over_the_lowest_form_eV": {"r²SCAN": 0.73}}, {"form": "E", "antisites": ["Co on Si, 4.2 Å from the empty site"], "element_of_the_empty_site": "Co", "emptiest_Co_site_before_it_was_emptied": {"neighbours_A": {"Si": [2.29, 2.31, 2.31, 2.31, 2.4, 2.4, 2.4], "Co": [2.7, 2.7, 2.7, 2.7, 2.7, 2.7]}, "next_atom_beyond_those_A": 3.59, "Voronoi_volume_A3": 10.5}, "nearest_atom_to_that_site_now_A": 2.18, "over_the_lowest_form_eV": {"r²SCAN": 0.76}}, {"form": "F", "antisites": ["Co on Si, 4.5 Å from the empty site"], "element_of_the_empty_site": "Co", "emptiest_Co_site_before_it_was_emptied": {"neighbours_A": {"Si": [2.29, 2.31, 2.31, 2.31, 2.4, 2.4, 2.4], "Co": [2.7, 2.7, 2.7, 2.7, 2.7, 2.7]}, "next_atom_beyond_those_A": 3.59, "Voronoi_volume_A3": 10.5}, "nearest_atom_to_that_site_now_A": 2.2, "over_the_lowest_form_eV": {"r²SCAN": 0.79}}, {"form": "G", "antisites": ["Co on Si, 4.1 Å from the empty site"], "element_of_the_empty_site": "Co", "emptiest_Co_site_before_it_was_emptied": {"neighbours_A": {"Si": [2.29, 2.31, 2.31, 2.31, 2.4, 2.4, 2.4], "Co": [2.7, 2.7, 2.7, 2.7, 2.7, 2.7]}, "next_atom_beyond_those_A": 3.59, "Voronoi_volume_A3": 10.5}, "nearest_atom_to_that_site_now_A": 2.24, "over_the_lowest_form_eV": {"r²SCAN": 0.83}}], "main_hops": [{"hop": 1, "between_forms": ["A", "A"], "atoms_that_move_A": [["Si", 2.51]], "Si_at_the_top": {"neighbours_A": {"Co": [2.1, 2.17, 2.21, 2.4, 2.45], "Si": [2.28]}, "next_atom_beyond_those_A": 2.88, "Voronoi_volume_A3": 12.8, "Bader_charge_e": 0.69, "moment_muB": 0.0}, "top_over_its_two_ends_eV": {"r²SCAN": [1.07, 1.07]}, "top_over_the_lowest_form_eV": {"r²SCAN": 1.07}}], "lowest_route_in_any_direction": {"hops_in_a_repeat": 2, "repeat_A": 4.38, "highest_hop": 1, "migration_barrier_eV": {"r²SCAN": 1.07, "PBEsol": 1.03, "RPBE": 0.92}}}], "at_the_interface": [{"defect": "the Si vacancy", "searched": {"PET-MAD": {"starts": 807, "forms": 276, "paths": 561}, "r²SCAN": {"forms": 21, "paths": 15, "further_tops_looked_at": 7}}, "forms": [{"form": "A", "antisites": ["Co on Si, 2.4 Å from the empty site"], "element_of_the_empty_site": "Co", "emptiest_Co_site_before_it_was_emptied": {"height_A": -1.14, "neighbours_A": {"Si": [2.17, 2.28, 2.28, 2.33, 2.36], "Ta": [2.35], "Co": [2.57, 2.59, 2.72]}, "next_atom_beyond_those_A": 3.08, "Voronoi_volume_A3": 11.4}, "nearest_atom_to_that_site_now_A": 1.75, "over_the_lowest_form_eV": {"r²SCAN": 0.0}}, {"form": "B", "antisites": ["Co on Si, 2.3 Å from the empty site"], "element_of_the_empty_site": "Co", "emptiest_Co_site_before_it_was_emptied": {"height_A": -1.14, "neighbours_A": {"Si": [2.17, 2.28, 2.28, 2.33, 2.36], "Ta": [2.35], "Co": [2.57, 2.59, 2.72]}, "next_atom_beyond_those_A": 3.08, "Voronoi_volume_A3": 11.4}, "nearest_atom_to_that_site_now_A": 1.62, "over_the_lowest_form_eV": {"r²SCAN": 0.21}}, {"form": "C", "emptiest_Si_site_before_it_was_emptied": {"height_A": -1.31, "neighbours_A": {"Co": [2.17, 2.23, 2.25, 2.26, 2.32], "Ta": [2.49], "Si": [2.49, 2.5, 2.67]}, "next_atom_beyond_those_A": 2.98, "Voronoi_volume_A3": 10.9}, "nearest_atom_to_that_site_now_A": 1.95, "over_the_lowest_form_eV": {"r²SCAN": 0.25}}, {"form": "D", "antisites": ["Co on Si, 3.7 Å from the empty site"], "atoms_between_sites": ["Si"], "element_of_the_empty_site": "Si", "emptiest_Si_site_before_it_was_emptied": {"height_A": -1.31, "neighbours_A": {"Co": [2.17, 2.23, 2.25, 2.26, 2.32], "Ta": [2.49], "Si": [2.49, 2.5, 2.67]}, "next_atom_beyond_those_A": 2.98, "Voronoi_volume_A3": 10.9}, "nearest_atom_to_that_site_now_A": 1.16, "host_atoms_well_off_their_sites": 1, "over_the_lowest_form_eV": {"r²SCAN": 0.4}}, {"form": "E", "antisites": ["Co on Si, 2.3 Å from the empty site"], "element_of_the_empty_site": "Co", "emptiest_Co_site_before_it_was_emptied": {"height_A": -1.08, "neighbours_A": {"Si": [2.25, 2.28, 2.28, 2.28, 2.3], "Ta": [2.46, 2.88, 2.93], "Co": [2.56, 2.61, 2.79]}, "next_atom_beyond_those_A": 3.51, "Voronoi_volume_A3": 11.2}, "nearest_atom_to_that_site_now_A": 1.78, "over_the_lowest_form_eV": {"r²SCAN": 0.5}}, {"form": "F", "antisites": ["Co on Si, 2.3 Å from the empty site"], "element_of_the_empty_site": "Co", "emptiest_Co_site_before_it_was_emptied": {"height_A": -1.14, "neighbours_A": {"Si": [2.17, 2.28, 2.28, 2.33, 2.36], "Ta": [2.35], "Co": [2.57, 2.59, 2.72]}, "next_atom_beyond_those_A": 3.08, "Voronoi_volume_A3": 11.4}, "nearest_atom_to_that_site_now_A": 1.74, "over_the_lowest_form_eV": {"r²SCAN": 0.52}}, {"form": "G", "emptiest_Si_site_before_it_was_emptied": {"height_A": -1.18, "neighbours_A": {"Co": [2.24, 2.27, 2.28, 2.33, 2.42], "Ta": [2.47, 2.8], "Si": [2.51, 2.53, 2.65]}, "next_atom_beyond_those_A": 3.38, "Voronoi_volume_A3": 11.4}, "nearest_atom_to_that_site_now_A": 1.86, "over_the_lowest_form_eV": {"r²SCAN": 0.62}}, {"form": "H", "emptiest_Si_site_before_it_was_emptied": {"height_A": -3.28, "neighbours_A": {"Co": [2.24, 2.24, 2.27, 2.3, 2.41, 2.42, 2.42], "Si": [2.49, 2.66, 2.72, 2.77, 2.77]}, "next_atom_beyond_those_A": 3.1, "Voronoi_volume_A3": 10.4}, "nearest_atom_to_that_site_now_A": 2.04, "over_the_lowest_form_eV": {"r²SCAN": 0.8}}, {"form": "I", "emptiest_Si_site_before_it_was_emptied": {"height_A": -1.9, "neighbours_A": {"Co": [2.25, 2.28, 2.3, 2.32, 2.37, 2.4], "Si": [2.54, 2.65, 2.67, 2.72, 2.73], "Ta": [2.75]}, "next_atom_beyond_those_A": 3.56, "Voronoi_volume_A3": 10.9}, "nearest_atom_to_that_site_now_A": 2.18, "over_the_lowest_form_eV": {"r²SCAN": 0.83}}, {"form": "J", "emptiest_Si_site_before_it_was_emptied": {"height_A": -4.05, "neighbours_A": {"Co": [2.28, 2.29, 2.3, 2.37, 2.39, 2.4, 2.44], "Si": [2.65, 2.65, 2.69, 2.7, 2.74, 2.75]}, "next_atom_beyond_those_A": 3.44, "Voronoi_volume_A3": 10.5}, "nearest_atom_to_that_site_now_A": 2.31, "over_the_lowest_form_eV": {"r²SCAN": 0.87}}, {"form": "K", "emptiest_Si_site_before_it_was_emptied": {"height_A": -3.91, "neighbours_A": {"Co": [2.28, 2.31, 2.34, 2.38, 2.45, 2.45, 2.48], "Si": [2.66, 2.66, 2.67, 2.71, 2.75, 2.8]}, "next_atom_beyond_those_A": 3.5, "Voronoi_volume_A3": 10.9}, "nearest_atom_to_that_site_now_A": 2.34, "over_the_lowest_form_eV": {"r²SCAN": 0.88}}, {"form": "L", "emptiest_Si_site_before_it_was_emptied": {"height_A": -3.89, "neighbours_A": {"Co": [2.29, 2.29, 2.29, 2.39, 2.43, 2.43, 2.51], "Si": [2.64, 2.7, 2.72, 2.73, 2.76, 2.79]}, "next_atom_beyond_those_A": 3.51, "Voronoi_volume_A3": 10.8}, "nearest_atom_to_that_site_now_A": 2.32, "over_the_lowest_form_eV": {"r²SCAN": 0.98}}, {"form": "M", "emptiest_Si_site_before_it_was_emptied": {"height_A": -3.24, "neighbours_A": {"Co": [2.28, 2.29, 2.3, 2.32, 2.35, 2.38, 2.43], "Si": [2.65, 2.65, 2.67, 2.72, 2.78]}, "next_atom_beyond_those_A": 3.11, "Voronoi_volume_A3": 10.6}, "nearest_atom_to_that_site_now_A": 2.18, "over_the_lowest_form_eV": {"r²SCAN": 1.08}}, {"form": "N", "emptiest_Si_site_before_it_was_emptied": {"height_A": -1.67, "neighbours_A": {"Co": [2.21, 2.24, 2.35, 2.37, 2.43, 2.5], "Si": [2.67, 2.72, 2.76]}, "next_atom_beyond_those_A": 2.79, "Voronoi_volume_A3": 11.5}, "nearest_atom_to_that_site_now_A": 2.13, "over_the_lowest_form_eV": {"r²SCAN": 1.22}}, {"form": "O", "emptiest_Si_site_before_it_was_emptied": {"height_A": -0.96, "neighbours_A": {"Co": [2.29, 2.32, 2.32, 2.43, 2.51], "Si": [2.59, 2.67, 2.67], "Ta": [2.64, 2.66, 2.77]}, "next_atom_beyond_those_A": 3.51, "Voronoi_volume_A3": 11.9}, "nearest_atom_to_that_site_now_A": 2.28, "over_the_lowest_form_eV": {"r²SCAN": 1.55}}], "main_hops": [{"hop": 1, "between_forms": ["H", "K"], "atoms_that_move_A": [["Si", 2.44]], "Si_at_the_top": {"height_A": -3.28, "neighbours_A": {"Co": [2.13, 2.18, 2.22, 2.36], "Si": [2.3]}, "next_atom_beyond_those_A": 2.65, "Voronoi_volume_A3": 12.8, "Bader_charge_e": 0.61, "moment_muB": -0.03}, "top_over_its_two_ends_eV": {"r²SCAN": [0.96, 0.88]}, "top_over_the_lowest_form_eV": {"r²SCAN": 1.76}}, {"hop": 2, "between_forms": ["I", "J"], "atoms_that_move_A": [["Si", 2.39]], "Si_at_the_top": {"height_A": -2.79, "neighbours_A": {"Co": [2.14, 2.19, 2.22, 2.31, 2.55], "Si": [2.34]}, "next_atom_beyond_those_A": 2.87, "Voronoi_volume_A3": 12.9, "Bader_charge_e": 0.61, "moment_muB": -0.01}, "top_over_its_two_ends_eV": {"r²SCAN": [1.03, 0.99]}, "top_over_the_lowest_form_eV": {"r²SCAN": 1.86}}, {"hop": 3, "between_forms": ["M", "J"], "atoms_that_move_A": [["Si", 2.41]], "Si_at_the_top": {"height_A": -3.83, "neighbours_A": {"Co": [2.11, 2.18, 2.26, 2.48, 2.54], "Si": [2.33]}, "next_atom_beyond_those_A": 2.85, "Voronoi_volume_A3": 12.9, "Bader_charge_e": 0.68, "moment_muB": 0.03}, "top_over_its_two_ends_eV": {"r²SCAN": [0.79, 1.0]}, "top_over_the_lowest_form_eV": {"r²SCAN": 1.87}}, {"hop": 4, "between_forms": ["F", "L"], "atoms_that_move_A": [["Si", 2.36], ["Co", 2.19]], "Si_at_the_top": {"height_A": -3.68, "neighbours_A": {"Co": [2.11, 2.18, 2.35, 2.59, 2.63], "Si": [2.36]}, "next_atom_beyond_those_A": 2.89, "Voronoi_volume_A3": 13.6, "Bader_charge_e": 0.67, "moment_muB": -0.03}, "top_over_its_two_ends_eV": {"r²SCAN": [1.39, 0.93]}, "top_over_the_lowest_form_eV": {"r²SCAN": 1.92}}, {"hop": 5, "between_forms": ["G", "M"], "atoms_that_move_A": [["Si", 2.41]], "Si_at_the_top": {"height_A": -2.22, "neighbours_A": {"Co": [2.07, 2.11, 2.22, 2.36, 2.36], "Si": [2.3]}, "next_atom_beyond_those_A": 3.01, "Voronoi_volume_A3": 12.1, "Bader_charge_e": 0.76, "moment_muB": -0.03}, "top_over_its_two_ends_eV": {"r²SCAN": [1.32, 0.85]}, "top_over_the_lowest_form_eV": {"r²SCAN": 1.94}}, {"hop": 6, "between_forms": ["N", "L"], "atoms_that_move_A": [["Si", 2.45]], "Si_at_the_top": {"height_A": -2.62, "neighbours_A": {"Co": [2.19, 2.2, 2.27, 2.29, 2.52], "Si": [2.35]}, "next_atom_beyond_those_A": 3.03, "Voronoi_volume_A3": 13.3, "Bader_charge_e": 0.51, "moment_muB": 0.02}, "top_over_its_two_ends_eV": {"r²SCAN": [0.73, 0.97]}, "top_over_the_lowest_form_eV": {"r²SCAN": 1.95}}, {"hop": 7, "between_forms": ["N", "O"], "atoms_that_move_A": [["Si", 2.38]], "Si_at_the_top": {"height_A": -1.18, "neighbours_A": {"Co": [2.14, 2.15]}, "next_atom_beyond_those_A": 2.49, "Voronoi_volume_A3": 14.5, "Bader_charge_e": 0.33, "moment_muB": -0.02}, "top_over_its_two_ends_eV": {"r²SCAN": [0.81, 0.49]}, "top_over_the_lowest_form_eV": {"r²SCAN": 2.03}}], "lowest_route_along_[100]": {"hops_in_a_repeat": 8, "repeat_A": {"[100]": 8.76, "[010]": 0.0}, "highest_hop": 5, "migration_barrier_eV": {"r²SCAN": 1.94, "PBEsol": 1.98, "RPBE": 1.76}}, "lowest_route_along_[010]": {"hops_in_a_repeat": 11, "repeat_A": {"[100]": 4.38, "[010]": 13.15}, "highest_hop": 7, "migration_barrier_eV": {"r²SCAN": 2.03, "PBEsol": 2.06, "RPBE": 1.82}}}], "result": {"in the perfect crystal": {"migration_barrier_eV": {"r²SCAN": 1.07, "PBEsol": 1.03, "RPBE": 0.92}}, "along [100]": {"migration_barrier_eV": {"r²SCAN": 1.94, "PBEsol": 1.98, "RPBE": 1.76}}, "along [010]": {"migration_barrier_eV": {"r²SCAN": 2.03, "PBEsol": 2.06, "RPBE": 1.82}}, "segregation_energy_eV_negative_if_bound": {"r²SCAN": -1.35, "PBEsol": -1.53, "RPBE": -1.23}, "easiest_top_over_the_lowest_state_in_the_perfect_crystal_eV": {"r²SCAN": 0.59, "PBEsol": 0.45, "RPBE": 0.53}, "easiest_direction_less_the_perfect_crystal_eV": {"r²SCAN": 0.86, "PBEsol": 0.95, "RPBE": 0.85}, "agreement": "The methods agree on the sign. In r²SCAN, PBEsol and RPBE the migration barrier is higher along the interface. They span 0.10 eV, or 11% of the largest.", "with_the_segregation_energy_counted": {"about": "That difference plus the segregation energy is the change in the activation energy of the flux that this defect carries, while it's dilute and in equilibrium with the perfect crystal. A strongly bound one soon fills its sites, and then gains less. Another defect may carry more.", "easiest_direction_less_the_perfect_crystal_eV": {"r²SCAN": -0.48, "PBEsol": -0.58, "RPBE": -0.39}, "agreement": "The methods agree on the sign. In r²SCAN, PBEsol and RPBE that flux has a lower activation energy along the interface. They span 0.19 eV, or 33% of the largest."}, "log10_rates": {"about": "The common logarithm of (kT/h) exp(−E/kT), per second, with that migration barrier as E. The prefactor is assumed, and entropies and correlation are left out, so it may be off by a few powers of ten. It's for a defect that is already there.", "at_100_C": {"easiest direction": {"r²SCAN": -13.3, "PBEsol": -13.9, "RPBE": -10.9, "spread": 3.0}, "perfect crystal": {"r²SCAN": -1.6, "PBEsol": -1.0, "RPBE": 0.5, "spread": 2.1}}, "at_400_C": {"easiest direction": {"r²SCAN": -1.4, "PBEsol": -1.7, "RPBE": -0.0, "spread": 1.7}, "perfect crystal": {"r²SCAN": 5.1, "PBEsol": 5.4, "RPBE": 6.3, "spread": 1.2}}}}, "structures": {"of": "the Si vacancy, at the interface, relaxed in r²SCAN", "cell_A": [[8.7644, 0.0, 0.0], [-4.3822, 13.1466, 0.0], [-0.8282, -0.6811, 22.8936]], "interface_at_z_A": 11.45, "symbols": "Co Co Co Co Co Co Co Co Co Co Co Co Ta Ta Ta Ta Ta Ta Ta Ta Ta Ta Ta Ta Ta Ta Ta Si Si Si Si Si Si Si Si Si Si Si Si Co Co Co Co Co Co Co Co Co Co Co Co Co Co Co Co Co Co Co Co Co Co Co Co Co Co Co Co Co Co Co Co Co Co Co Co Co Co Co Co Co Co Co Co Co Co Co Co Co Co Co Co Co Co Co Co Co Co Co Co Ta Ta Ta Ta Ta Ta Ta Ta Ta Ta Ta Ta Ta Ta Ta Ta Ta Ta Ta Ta Ta Ta Ta Ta Ta Ta Ta Ta Ta Ta Ta Ta Ta Ta Ta Ta Ta Ta Ta Ta Ta Ta Ta Ta Ta Si Si Si Si Si Si Si Si Si Si Si Si Si Si Si Si Si Si Si Si Si Si Si Si Si Si Si Si Si Si Si Si Si Si Si Si Si Si Si Si Si Si Si Si Si Si Si Si Si Si Si Si Si Si Si Si Si Si Si", "lowest_form_A": [[-0.5, -0.01, 21.45], [-0.6, 4.45, 21.7], [-0.56, 8.58, 21.59], [3.72, -0.1, 21.54], [3.93, 4.42, 21.62], [3.66, 8.49, 21.63], [-3.72, 10.83, 22.2], [0.77, 2.18, 22.44], [0.71, 6.45, 22.45], [0.72, 10.88, 22.38], [5.14, 2.09, 22.17], [5.09, 6.52, 22.61], [1.08, 1.31, 19.65], [-2.51, 11.92, 19.54], [-1.59, 9.25, 19.4], [-0.61, 6.58, 19.52], [0.18, 3.87, 19.54], [6.81, 1.23, 19.33], [3.39, 11.87, 19.34], [4.35, 9.3, 19.47], [5.11, 6.6, 19.8], [6.05, 3.89, 19.73], [4.04, 1.22, 19.43], [0.45, 11.75, 19.55], [1.36, 9.17, 19.64], [2.21, 6.53, 19.49], [3.07, 3.84, 19.44], [2.82, 10.68, 21.5], [-1.28, 2.25, 21.52], [-1.61, 6.48, 21.77], [-1.36, 10.79, 21.54], [2.89, 2.19, 21.57], [2.98, 6.43, 21.85], [1.58, -0.13, 22.22], [1.64, 4.31, 22.17], [1.54, 8.58, 22.36], [6.01, -0.08, 21.81], [6.0, 4.26, 22.44], [-2.85, 8.64, 21.87], [3.75, 10.62, 0.8], [8.11, 1.86, 0.72], [-0.65, 6.26, 0.96], [-0.68, 10.59, 0.76], [3.76, 1.88, 0.77], [3.74, 6.18, 0.95], [-1.92, 12.81, 1.66], [2.5, 4.03, 1.77], [2.46, 8.43, 1.78], [2.5, 12.81, 1.7], [6.85, 4.03, 1.76], [-1.9, 8.44, 1.83], [0.29, 0.6, 2.95], [0.29, 4.96, 3.07], [0.28, 9.38, 3.03], [4.67, 0.6, 2.96], [4.67, 4.95, 3.06], [4.67, 9.39, 3.05], [-2.83, 11.58, 3.9], [1.55, 2.79, 3.93], [1.56, 7.17, 3.98], [1.54, 11.57, 3.9], [5.94, 2.79, 3.93], [5.93, 7.17, 4.0], [3.75, 10.66, 5.18], [-0.64, 1.89, 5.21], [-0.64, 6.26, 5.26], [-0.63, 10.66, 5.19], [3.74, 1.88, 5.21], [3.75, 6.26, 5.27], [-1.91, 12.88, 6.11], [2.49, 4.08, 6.18], [2.49, 8.46, 6.15], [2.48, 12.85, 6.08], [6.86, 4.09, 6.17], [-1.9, 8.45, 6.17], [0.3, 0.65, 7.38], [0.3, 5.04, 7.43], [0.32, 9.39, 7.39], [4.64, 0.64, 7.4], [4.7, 5.01, 7.47], [4.68, 9.42, 7.39], [-2.82, 11.61, 8.22], [1.54, 2.85, 8.37], [1.58, 7.2, 8.36], [1.56, 11.6, 8.24], [5.92, 2.79, 8.3], [5.96, 7.24, 8.44], [3.87, 10.66, 9.72], [-0.69, 1.87, 9.49], [-0.56, 6.18, 9.92], [-0.6, 10.71, 9.46], [3.8, 1.8, 9.76], [3.8, 6.29, 9.65], [1.45, 1.55, 10.45], [2.58, 4.02, 10.52], [2.4, 8.6, 10.41], [2.57, 12.75, 10.35], [6.75, 3.95, 10.45], [-1.79, 8.64, 10.53], [2.49, 10.38, 12.55], [3.29, 7.71, 12.54], [4.16, 5.19, 12.36], [4.91, 2.67, 12.45], [5.75, -0.04, 12.42], [-0.52, 10.36, 12.24], [0.38, 7.75, 12.41], [1.17, 5.13, 12.64], [2.05, 2.53, 12.51], [2.9, -0.16, 12.18], [-3.48, 10.25, 12.54], [-2.57, 7.7, 12.66], [-1.61, 5.11, 12.57], [-0.86, 2.41, 12.38], [0.05, -0.22, 12.29], [3.4, 11.76, 14.77], [4.29, 9.11, 14.88], [5.15, 6.45, 14.91], [6.02, 3.85, 14.86], [6.87, 1.24, 14.75], [0.46, 11.71, 14.73], [1.38, 9.09, 14.82], [2.23, 6.47, 14.91], [3.13, 3.85, 14.83], [3.96, 1.19, 14.69], [-2.44, 11.75, 14.73], [-1.52, 9.14, 14.83], [-0.66, 6.48, 14.89], [0.16, 3.81, 14.86], [1.04, 1.19, 14.74], [0.06, -0.03, 17.09], [-3.43, 10.49, 17.14], [-2.6, 7.8, 17.21], [-1.71, 5.17, 17.26], [-0.86, 2.55, 17.13], [5.84, -0.06, 17.05], [2.37, 10.45, 17.15], [3.26, 7.83, 17.21], [4.16, 5.22, 17.25], [4.99, 2.59, 17.16], [2.95, -0.07, 17.08], [-0.53, 10.5, 17.1], [0.34, 7.86, 17.2], [1.2, 5.2, 17.18], [2.06, 2.54, 17.14], [-4.16, 12.87, 0.75], [0.25, 4.11, 0.92], [0.21, 8.47, 0.92], [0.24, 12.85, 0.83], [4.66, 4.07, 0.87], [4.62, 8.48, 0.99], [-2.79, 10.67, 1.59], [1.6, 1.9, 1.63], [1.6, 6.28, 1.73], [1.59, 10.68, 1.65], [6.0, 1.89, 1.56], [5.99, 6.29, 1.8], [3.8, 11.52, 3.03], [-0.58, 2.72, 3.04], [-0.58, 7.13, 3.14], [-0.6, 11.51, 3.02], [3.81, 2.73, 3.06], [3.79, 7.12, 3.13], [2.43, 0.56, 3.84], [2.44, 4.92, 3.92], [2.42, 9.32, 3.9], [6.81, 0.57, 3.84], [6.82, 4.92, 3.93], [-1.96, 9.33, 3.91], [-4.14, 12.9, 5.23], [0.25, 4.12, 5.3], [0.23, 8.5, 5.29], [0.23, 12.91, 5.24], [4.63, 4.11, 5.31], [4.62, 8.51, 5.29], [-2.77, 10.71, 6.04], [1.62, 1.96, 6.1], [1.62, 6.33, 6.13], [1.61, 10.7, 6.04], [5.99, 1.94, 6.07], [6.0, 6.32, 6.15], [3.79, 11.53, 7.46], [-0.56, 2.82, 7.47], [-0.59, 7.13, 7.59], [-0.58, 11.57, 7.39], [3.76, 2.76, 7.55], [3.84, 7.18, 7.53], [2.41, 0.62, 8.36], [2.42, 4.96, 8.35], [2.49, 9.39, 8.26], [6.8, 0.56, 8.2], [-1.89, 4.96, 8.36], [-1.98, 9.37, 8.28], [-4.05, 12.94, 9.61], [0.33, 3.84, 10.32], [0.26, 8.53, 9.73], [0.23, 12.84, 9.85], [4.64, 4.07, 9.76], [4.72, 8.56, 10.24], [-2.58, 10.95, 10.35], [1.76, 6.36, 10.52], [1.49, 10.72, 10.31], [6.05, 1.74, 10.38], [5.95, 6.24, 10.49]], "top_of_the_easiest_route_A": [[-0.5, -0.01, 21.45], [-0.6, 4.45, 21.7], [-0.56, 8.58, 21.59], [3.72, -0.1, 21.54], [3.93, 4.42, 21.62], [3.66, 8.49, 21.63], [-3.72, 10.83, 22.2], [0.77, 2.18, 22.44], [0.71, 6.45, 22.45], [0.72, 10.88, 22.38], [5.14, 2.09, 22.17], [5.09, 6.52, 22.61], [1.08, 1.31, 19.65], [-2.51, 11.92, 19.54], [-1.59, 9.25, 19.4], [-0.61, 6.58, 19.52], [0.18, 3.87, 19.54], [6.81, 1.23, 19.33], [3.39, 11.87, 19.34], [4.35, 9.3, 19.47], [5.11, 6.6, 19.8], [6.05, 3.89, 19.73], [4.04, 1.22, 19.43], [0.45, 11.75, 19.55], [1.36, 9.17, 19.64], [2.21, 6.53, 19.49], [3.07, 3.84, 19.44], [2.82, 10.68, 21.5], [-1.28, 2.25, 21.52], [-1.61, 6.48, 21.77], [-1.36, 10.79, 21.54], [2.89, 2.19, 21.57], [2.98, 6.43, 21.85], [1.58, -0.13, 22.22], [1.64, 4.31, 22.17], [1.54, 8.58, 22.36], [6.01, -0.08, 21.81], [6.0, 4.26, 22.44], [-2.85, 8.64, 21.87], [3.75, 10.61, 0.79], [8.11, 1.85, 0.71], [-0.65, 6.24, 0.96], [-0.68, 10.58, 0.75], [3.77, 1.86, 0.77], [3.74, 6.16, 0.94], [-1.92, 12.78, 1.65], [2.5, 4.01, 1.76], [2.46, 8.4, 1.77], [2.5, 12.78, 1.7], [6.85, 4.01, 1.75], [-1.89, 8.41, 1.83], [0.29, 0.57, 2.94], [0.29, 4.93, 3.06], [0.29, 9.35, 3.02], [4.68, 0.57, 2.96], [4.68, 4.92, 3.06], [4.67, 9.36, 3.04], [-2.83, 11.54, 3.89], [1.56, 2.75, 3.92], [1.56, 7.12, 3.97], [1.55, 11.53, 3.91], [5.94, 2.75, 3.92], [5.93, 7.13, 3.98], [3.75, 10.6, 5.18], [-0.63, 1.84, 5.2], [-0.63, 6.2, 5.25], [-0.62, 10.61, 5.17], [3.74, 1.84, 5.18], [3.74, 6.2, 5.25], [-1.9, 12.83, 6.06], [2.49, 4.01, 6.18], [2.48, 8.4, 6.1], [2.49, 12.82, 6.08], [6.86, 4.03, 6.17], [-1.87, 8.36, 6.12], [0.3, 0.59, 7.36], [0.29, 4.93, 7.43], [0.35, 9.34, 7.42], [4.65, 0.64, 7.32], [4.68, 4.96, 7.46], [4.74, 9.35, 7.37], [-2.83, 11.5, 8.14], [1.57, 2.75, 8.43], [1.56, 7.06, 8.35], [1.48, 11.74, 8.18], [5.93, 2.72, 8.34], [5.97, 7.14, 8.37], [3.83, 10.58, 9.62], [-0.59, 1.79, 9.61], [-0.58, 6.1, 9.88], [-0.55, 10.55, 9.41], [3.78, 1.7, 9.85], [3.79, 6.2, 9.62], [-1.96, 12.57, 10.29], [2.56, 3.99, 10.57], [2.5, 8.38, 10.38], [2.6, 12.67, 10.4], [6.75, 3.93, 10.48], [-1.84, 8.49, 10.48], [2.27, 10.5, 12.14], [3.19, 7.8, 12.54], [4.14, 5.27, 12.36], [4.95, 2.76, 12.49], [5.84, 0.08, 12.55], [-0.68, 10.5, 12.22], [0.3, 7.83, 12.38], [1.13, 5.19, 12.69], [2.09, 2.7, 12.67], [3.02, 0.12, 12.47], [-3.62, 10.36, 12.46], [-2.66, 7.77, 12.64], [-1.65, 5.18, 12.6], [-0.83, 2.55, 12.44], [0.05, -0.07, 12.27], [3.34, 11.8, 14.67], [4.23, 9.19, 14.82], [5.12, 6.55, 14.92], [6.02, 3.93, 14.91], [6.9, 1.31, 14.83], [0.41, 11.77, 14.73], [1.32, 9.19, 14.72], [2.19, 6.58, 14.93], [3.14, 3.97, 14.92], [3.99, 1.3, 14.83], [-2.49, 11.81, 14.74], [-1.57, 9.23, 14.78], [-0.71, 6.59, 14.89], [0.15, 3.92, 14.92], [1.03, 1.27, 14.8], [0.04, -0.02, 17.09], [-3.47, 10.51, 17.11], [-2.61, 7.85, 17.2], [-1.72, 5.23, 17.27], [-0.86, 2.59, 17.16], [5.83, -0.04, 17.07], [2.34, 10.49, 17.1], [3.24, 7.9, 17.2], [4.15, 5.3, 17.27], [5.0, 2.64, 17.21], [2.93, -0.05, 17.12], [-0.55, 10.52, 17.09], [0.32, 7.92, 17.19], [1.19, 5.26, 17.2], [2.06, 2.57, 17.18], [-4.16, 12.85, 0.74], [0.24, 4.09, 0.92], [0.21, 8.46, 0.91], [0.24, 12.84, 0.83], [4.66, 4.06, 0.86], [4.62, 8.47, 0.98], [-2.79, 10.65, 1.59], [1.6, 1.88, 1.62], [1.6, 6.25, 1.72], [1.59, 10.66, 1.64], [6.0, 1.87, 1.56], [5.98, 6.26, 1.79], [3.8, 11.49, 3.03], [-0.58, 2.69, 3.04], [-0.58, 7.1, 3.14], [-0.6, 11.48, 3.01], [3.82, 2.7, 3.05], [3.79, 7.08, 3.12], [2.43, 0.52, 3.82], [2.44, 4.88, 3.92], [2.42, 9.28, 3.9], [6.82, 0.53, 3.83], [6.82, 4.88, 3.92], [-1.96, 9.28, 3.9], [-4.14, 12.85, 5.23], [0.25, 4.06, 5.3], [0.26, 8.46, 5.3], [0.25, 12.86, 5.21], [4.62, 4.07, 5.31], [4.61, 8.45, 5.28], [-2.77, 10.64, 6.0], [1.62, 1.9, 6.08], [1.62, 6.27, 6.13], [1.63, 10.63, 6.07], [6.0, 1.91, 6.06], [5.98, 6.25, 6.13], [3.73, 11.4, 7.44], [-0.55, 2.74, 7.51], [-0.57, 7.05, 7.54], [-0.58, 11.52, 7.35], [3.77, 2.7, 7.58], [3.77, 7.19, 7.55], [2.49, 0.52, 8.26], [2.42, 4.88, 8.34], [1.74, 9.97, 9.22], [6.82, 0.57, 8.22], [-1.92, 4.89, 8.35], [-1.91, 9.25, 8.17], [-4.11, 12.77, 9.53], [0.29, 3.96, 10.25], [0.24, 8.32, 9.76], [0.33, 12.49, 10.26], [4.63, 4.0, 9.79], [4.68, 8.45, 9.87], [-2.7, 10.53, 10.16], [1.53, 1.59, 10.48], [1.74, 6.26, 10.51], [6.08, 1.68, 10.42], [5.93, 6.22, 10.48]]}, "notes_on_the_results": {"doubts": ["For the Si vacancy, at the interface: in r²SCAN, the cell without the defect is magnetic, which may be an artefact.", "For the Si vacancy, at the interface: the final single point at its lowest form is magnetic, which lowers it by 0.24 eV in r²SCAN, and it wasn't relaxed in that state.", "For the Si vacancy, at the interface: the final single point at its highest point along [100] is magnetic, which lowers it by 0.26 eV in r²SCAN, and it wasn't relaxed in that state.", "For the Si vacancy, at the interface: the final single point at its highest point along [010] is magnetic, which lowers it by 0.31 eV in r²SCAN, and it wasn't relaxed in that state.", "For the Si vacancy, in the perfect crystal: the final single point at its lowest form is magnetic, which lowers it by 0.19 eV in r²SCAN, and it wasn't relaxed in that state.", "For the Si vacancy, in the perfect crystal: the final single point at its highest point in any direction is magnetic, which lowers it by 0.16 eV in r²SCAN, and it wasn't relaxed in that state.", "r²SCAN gives CoSi moments here that are probably that functional's error, and which have moved its values at such interfaces by up to about 30%. So the other methods are the better guide."]}, "run_times": ["search for forms and paths on the learned potential PET-MAD (203 atoms): 12,966 s on 16 vCPUs (AMD EPYC).", "r²SCAN relaxations of forms, paths and saddles in the DFT code, 40 runs (203 atoms): 174 to 5,453 s each on 16 vCPUs (AMD EPYC, AMD EPYC 9755, Intel Xeon, Intel Xeon Platinum 8488C).", "search for forms and paths on the learned potential PET-MAD, 8 runs (127 to 203 atoms): 2 to 2,018 s each on 8 vCPUs (AMD EPYC, Intel Xeon).", "r²SCAN single point, with a search for lower electronic states, in the DFT code, in which at least one calculation stopped for want of memory, 13 runs: 151 to 685 s each on 16 vCPUs (AMD EPYC, Intel Xeon).", "r²SCAN single point, with a search for lower electronic states, in the DFT code, 22 runs (203 atoms): 330 to 873 s each on one H100.", "PBEsol stresses of the perfect crystal, for its lattice, in the DFT code (8 atoms): 11 s on 16 vCPUs (AMD EPYC).", "PBEsol single point, with a search for lower electronic states, in the DFT code, 3 runs (203 atoms): 33 to 38 s each on one H100.", "RPBE stresses of the perfect crystal, for its lattice, in the DFT code (8 atoms): 11 s on 16 vCPUs (AMD EPYC).", "RPBE single point, with a search for lower electronic states, in the DFT code, 3 runs (203 atoms): 43 to 51 s each on one H100.", "r²SCAN single point, with a search for lower electronic states, in the DFT code, 10 runs (127 to 204 atoms): 32 to 369 s each on one H200.", "PBEsol single point, with a search for lower electronic states, in the DFT code, 4 runs (127 to 204 atoms): 24 to 33 s each on one H200.", "RPBE single point, with a search for lower electronic states, in the DFT code, 4 runs (127 to 204 atoms): 20 to 43 s each on one H200.", "r²SCAN relaxations of forms, paths and saddles in the DFT code, 6 runs (127 atoms): 252 to 568 s each on 8 vCPUs (AMD EPYC)."]}